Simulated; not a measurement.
{"property": "nucleation of a metal on a surface: a small cluster, flat against heaped", "metal": "Ni", "atoms": 6, "substrate": "β-Si₃N₄(10-10) with 4.5 NH₂ and 4.5 NH per nm²", "series": ["Ni clusters on β-Si₃N₄(10-10) with 4.5 NH₂ and 4.5 NH per nm², by the number of atoms", "Clusters of 6 atoms on β-Si₃N₄(10-10) with 4.5 NH₂ and 4.5 NH per nm², by the metal", "Clusters of 6 Ni atoms, by the substrate"], "slab": "The slab was cut from the bulk crystal, with six planes of Si. Its lowest layers are held at the bulk's places, and their cut bonds are capped with H. Its top was annealed with the learned potential PET-MAD-S 1.6, and r²SCAN+rVV10 then chose among several forms. Its cell has 120 atoms.", "method": "Plane-wave PAW DFT, with a dipole correction, a 2×2 k-mesh and 0.03 eV of Gaussian smearing, from which the energies are extrapolated to none. r²SCAN+rVV10 (cutoff 510 eV) chose the structures. PBEsol (510 eV) and rev-vdW-DF2 (510 eV) relaxed those again wherever they give a value, with no wider search. All are on r²SCAN+rVV10's lattice. HSE06+D3(BJ) (510 eV) gives single points on r²SCAN+rVV10's structures. In the DFT code each final energy had a search for lower electronic states with collinear spins, which doesn't try every magnetic order. There is no spin–orbit, zero-point or thermal term, and no vibrations were calculated. The free atom is in each method's lowest state, which needn't be the real atom's.", "search": "The learned potentials PET-MAD-S v1.6.0 and PET-OMat-S v1.0.0 (with D3) and a third one relaxed 578 random, grown and altered starts, some of them as deep as the lone adatom, and any that split or came within 4.3 Å of its periodic image was dropped. r²SCAN+rVV10 at 450 eV on a 1×1 k-mesh shifted off Γ began to relax 46 of their low structures, and went on with 11, of which 3 had the full settings. A potential also chose some of the relaxations' steps, but every structure here ends on DFT's own forces (at most 0.06 eV/Å, or 0.08 in the other relaxed methods).", "definitions": "A cluster is heaped if an atom sits on top of others, or stands over 1.2 Å above one and clearly further from the slab, so an upright one counts. Any other is called flat, and can be tilted, puckered or even three-dimensional. Either may be a saddle. One under which a bond of the slab has parted counts apart, as reacted. Reactions, alloying and defects weren't searched for. But for their difference, the energies are of the lower of flat and heaped, and a positive binding is a gain.", "known_errors": "This method missed our own marks against measurements. In r²SCAN+rVV10, dimers' binding on metals had a median error of 47% (0.09 eV; always guessing the measured median gives 34%), too strong in 6 of 14, with the right sign in 10 of 11 changes over 0.1 eV. Lone atoms' binding, nearly all on metals, had a median error of 26% (0.53 eV; always guessing the measured median gives 15%), too strong in 21 of 26, with the right sign in 48 of 62 changes over 0.1 eV. Whether the flat cluster of six is the lower gave the observed wetting in 50 of 59 pairs, and wrongly said 'wets' in 9 and 'does not wet' in 0, while guessing that metals alone are wetted gets 50. No nitride, silica or passivated face was among these. A search of twice the effort from another seed, on 25 random pairs of this sort, ended over 0.1 eV lower for 8 of 129 structures and as much higher for 1 (by at most 1.2 eV, or 11% of that one's binding against free atoms). It found 6 forms that the first hadn't, and missed 3. With a denser mesh (and a metal one layer thicker) or a wider sheet, the binding per atom of 12 clusters of four against free atoms moved by at most 0.09 eV (2%). Heaped less flat moved by at most 0.11 eV (10% of its mean size), but for one case whose new search missed the lowest heap, by 2.0 eV.", "doubts": ["Some of these results are doubtful; see the notes after them."], "note": "Its flat form's atoms differ in height by 1.0 Å, so that form isn't a level layer.", "energies_eV": {"heaped less flat, for the whole cluster (positive if flat is lower)": {"r²SCAN+rVV10": -1.09, "PBEsol": -0.8, "rev-vdW-DF2": -0.55, "HSE06+D3(BJ)": -0.55}, "binding per atom, against lone adatoms": {"r²SCAN+rVV10": 1.43, "PBEsol": 0.99, "rev-vdW-DF2": 1.15, "HSE06+D3(BJ)": 1.25}, "binding of the last atom, against a lone adatom": {"r²SCAN+rVV10": 1.63, "PBEsol": 0.94, "rev-vdW-DF2": 1.09}, "energy per atom over the bulk metal": {"r²SCAN+rVV10": 1.8, "PBEsol": 1.88, "rev-vdW-DF2": 1.74}, "binding per atom, against free atoms": {"r²SCAN+rVV10": 3.04, "PBEsol": 3.58, "rev-vdW-DF2": 3.14, "HSE06+D3(BJ)": 2.37}, "binding against two clusters, of 4 and 2 atoms": {"r²SCAN+rVV10": 2.19, "PBEsol": 2.38, "rev-vdW-DF2": 2.16, "HSE06+D3(BJ)": 1.31}, "binding against two clusters, of 3 and 3 atoms": {"r²SCAN+rVV10": 2.12, "PBEsol": 1.53, "rev-vdW-DF2": 1.88}}, "agreement_on_the_sign": {"heaped less flat, for the whole cluster (positive if flat is lower)": "all 4 methods agree", "binding per atom, against lone adatoms": "all 4 methods agree"}, "structures_in_r²SCAN+rVV10": {"surface_cell_ang": [[11.56, 0.0], [-1.57, 11.45]], "flat": {"shape": "three-dimensional", "raised_atoms": 0, "distances_between_neighbours_ang": [2.21, 2.21, 2.26, 2.28, 2.29, 2.3, 2.3, 2.35, 2.38], "each_atom's_nearest_in_the_slab_ang": ["H 2.33, H 2.39, H 2.58", "H 2.51", "H 2.49", "N 2.01, H 2.31", "N 1.98", "N 2.03, N 2.12"], "heights_over_the_clean_slab's_highest_atom_but_H_ang": [0.45, 1.14, 1.19, 0.21, 0.48, 0.51], "largest_move_of_a_slab_atom_but_H_ang": 0.56, "bader_charge_e": -0.07, "atoms'_Hirshfeld_moments_muB": [0.7, 0.8, 1.0, 0.6, 0.3, 0.8], "moment_of_the_cell_muB": 4.0, "highest_filled_and_lowest_empty_level_on_the_mesh_from_the_vacuum_eV": [-3.13, -2.46], "binding_within_the_cluster_lifted_off_and_frozen_eV": 12.76, "binding_of_that_frozen_cluster_to_the_slab_eV": 4.41, "distance_to_its_periodic_image_ang": 7.2, "atoms_from_its_middle_ang": ["Ni 0.21 0.27 -0.21", "Ni -1.88 0.53 0.48", "Ni 1.14 -1.60 0.52", "Ni -0.81 2.29 -0.45", "Ni -1.14 -1.59 -0.18", "Ni 2.50 0.11 -0.15"], "nearest_slab_atoms_ang": ["N -2.35 -3.11 -0.61", "N 0.08 4.08 -0.64", "N 4.45 0.28 -0.65", "N 2.42 2.18 -0.62", "H 1.48 2.29 -0.22", "H -1.35 0.24 -1.95", "H -3.24 -2.89 -0.19", "H -0.63 4.76 -0.33", "H 0.75 -1.56 -1.94", "H -1.98 -3.95 -0.18", "H 4.84 1.07 -0.13", "H 5.01 -0.53 -0.36", "H 0.92 4.25 -0.10", "H 3.09 2.73 -0.09", "N -0.77 3.13 -3.07", "H -3.17 1.86 -2.00", "Si 0.29 4.31 -2.40", "H -4.32 -1.18 -0.02", "Si -2.47 -3.26 -2.38", "Si 4.66 0.48 -2.39", "N -1.27 0.34 -2.98", "Si 2.48 2.39 -2.37", "Si -0.22 1.54 -3.55", "N 3.63 -0.69 -3.12", "N 1.44 1.24 -3.10", "H -0.13 -4.73 -0.04", "N -3.09 -1.74 -2.88", "N 0.94 -1.57 -2.95"]}, "heaped": {"shape": "three-dimensional", "raised_atoms": 3, "distances_between_neighbours_ang": [2.22, 2.27, 2.27, 2.28, 2.3, 2.3, 2.36, 2.37, 2.38, 2.38, 2.38, 2.41], "each_atom's_nearest_in_the_slab_ang": ["N 1.97", "N 2.09, N 2.11, H 2.28, H 2.33", "H 2.94, H 3.19, H 3.37", "H 3.07, H 3.22, H 3.39", "N 1.96", "N 3.73"], "heights_over_the_clean_slab's_highest_atom_but_H_ang": [0.64, -0.72, 1.3, 1.34, 0.66, 2.77], "largest_move_of_a_slab_atom_but_H_ang": 0.32, "bader_charge_e": -0.13, "atoms'_Hirshfeld_moments_muB": [0.7, 1.0, 1.1, 1.1, 0.5, 1.4], "moment_of_the_cell_muB": 6.0, "highest_filled_and_lowest_empty_level_on_the_mesh_from_the_vacuum_eV": [-3.38, -2.87], "binding_within_the_cluster_lifted_off_and_frozen_eV": 14.22, "binding_of_that_frozen_cluster_to_the_slab_eV": 4.04, "distance_to_its_periodic_image_ang": 9.4, "atoms_from_its_middle_ang": ["Ni -1.36 -1.57 -0.36", "Ni -0.13 -0.21 -1.72", "Ni -1.05 0.61 0.30", "Ni 0.74 -0.95 0.34", "Ni 1.14 1.30 -0.34", "Ni 0.66 0.81 1.77"], "nearest_slab_atoms_ang": ["N 2.37 2.69 -0.96", "N -2.58 -2.99 -0.94", "N 0.91 -1.19 -3.24", "N -1.27 0.71 -3.25", "H -1.84 1.09 -2.49", "H 1.42 -1.73 -2.54", "H 2.02 3.55 -0.55", "H 3.27 2.45 -0.55", "H -2.23 -3.89 -0.61", "H -3.52 -2.79 -0.61", "H -0.18 3.54 -0.62", "H 3.55 0.28 -0.62", "H -4.03 -0.76 -0.48", "H -0.16 -4.11 -0.49", "N 1.41 1.60 -3.45", "Si -2.53 -2.92 -2.70", "Si 1.96 0.03 -3.91", "Si -0.24 1.94 -3.91", "Si 2.45 2.79 -2.73", "Si -0.02 -2.27 -4.25", "Si -2.22 -0.36 -4.25", "N -3.13 -1.38 -3.21", "N -0.92 -3.31 -3.21"]}}, "states_in_HSE06+D3(BJ)": {"flat": {"moment_of_the_cell_muB": -2.0, "highest_filled_and_lowest_empty_level_on_the_mesh_from_the_vacuum_eV": [-3.32, -2.13]}, "heaped": {"moment_of_the_cell_muB": 6.0, "highest_filled_and_lowest_empty_level_on_the_mesh_from_the_vacuum_eV": [-3.44, -2.4]}, "clean slab": {"band_edges_from_the_vacuum_on_a_2x2_mesh_through_Gamma_eV": [-5.44, -0.76]}, "D3's_part_of_heaped_less_flat_which_can_jump_with_coordination_eV": 0.36}, "lone_adatom": {"binding_against_the_free_atom_eV": {"r²SCAN+rVV10": 1.61, "PBEsol": 2.59, "rev-vdW-DF2": 1.99, "HSE06+D3(BJ)": 1.12}, "in_r²SCAN+rVV10": {"each_atom's_nearest_in_the_slab_ang": ["N 1.95, N 1.95, H 2.00"], "heights_over_the_clean_slab's_highest_atom_but_H_ang": [-0.9], "largest_move_of_a_slab_atom_but_H_ang": 0.9, "bader_charge_e": 0.07, "atoms'_Hirshfeld_moments_muB": [0.0], "moment_of_the_cell_muB": 0.0, "highest_filled_and_lowest_empty_level_on_the_mesh_from_the_vacuum_eV": [-2.56, -0.88]}}, "free_atom's_unpaired_electrons": {"r²SCAN+rVV10": 2.0, "PBEsol": 2.0, "rev-vdW-DF2": 2.0, "HSE06+D3(BJ)": 2.0}, "bulk_metal_cohesive_energy_eV": {"r²SCAN+rVV10": 4.85, "PBEsol": 5.46, "rev-vdW-DF2": 4.88}, "clean_slab_in_r²SCAN+rVV10": {"band_edges_from_the_vacuum_on_a_2x2_mesh_through_Gamma_eV": [-4.8, -0.71]}, "other_runs": "Those of the lone adatom, the clean slab and the other references are in this pair's record of two atoms, and each smaller cluster's in its own.", "notes_on_the_results": {"doubts": ["Under the lone adatom, a slab atom over 4.5 Å away moved by 1.2 Å, so its energy may include a change of the surface itself.", "The lone adatom lies 0.9 Å below the slab's highest atom but H, and so in the surface or a hollow of it.", "An atom of the heaped cluster of 5 lies 0.7 Å below the slab's highest atom but H, and so in the surface or a hollow of it.", "An atom of the heaped cluster lies 0.7 Å below the slab's highest atom but H, and so in the surface or a hollow of it.", "With 2 and 5 Ni a reacted structure lies lower in r²SCAN+rVV10, so the intact ones that the energies use are only metastable.", "The program questioned the state or energy of the lone adatom in HSE06+D3(BJ) (dispersion_reference_change), the flat cluster of 5 in PBEsol (unconfirmed_state), the heaped cluster of 5 in PBEsol (unconfirmed_state), the flat cluster in PBEsol (unconfirmed_state), the flat cluster in HSE06+D3(BJ) (unconfirmed_state), the heaped cluster in HSE06+D3(BJ) (dispersion_reference_change, lost_charge_order) and the free atom in rev-vdW-DF2 (unconfirmed_state)."]}, "run_times": ["relaxations with a learned potential, and not DFT, 5 runs (126 atoms): 1 to 50 s each on one shared H100.", "search for a cluster's structures on the learned potential PET-MAD-S v1.6.0 (126 atoms): 919 s on 8 vCPUs (Intel Xeon).", "search for a cluster's structures on the learned potential PET-OMat-S v1.0.0 (126 atoms): 743 s on 8 vCPUs (AMD EPYC).", "r²SCAN+rVV10 points of a first look at a cluster, in the DFT code, 6 runs (126 atoms): 13 to 27 s each on one H100.", "r²SCAN+rVV10 points of a first look at a cluster (first steps chosen on PET-OMat-S v1.0.0, corrected to them), in the DFT code, 21 runs (126 atoms): 19 to 47 s each on one H100.", "r²SCAN+rVV10 points of a first look at a cluster (first steps chosen on PET-MAD-S v1.6.0, corrected to them), in the DFT code, 19 runs (126 atoms): 22 to 45 s each on one H100.", "r²SCAN+rVV10 points that relax a cluster (first steps chosen on PET-MAD-S v1.6.0, corrected to them), in the DFT code, 4 runs (126 atoms): 26 to 32 s each on one H100.", "r²SCAN+rVV10 points that relax a cluster, in the DFT code, 3 runs (126 atoms): 16 to 23 s each on one H100.", "r²SCAN+rVV10 points that relax a cluster (first steps chosen on PET-OMat-S v1.0.0, corrected to them), in the DFT code, 4 runs (126 atoms): 19 to 67 s each on one H100.", "r²SCAN+rVV10 points that relax a cluster, with the search for lower states (first steps chosen on PET-MAD-S v1.6.0, corrected to them), in the DFT code (126 atoms): 53 s on one H100.", "r²SCAN+rVV10 points that relax a cluster, with the search for lower states, in the DFT code, 2 runs (126 atoms): 61 to 62 s each on one H100.", "search for a cluster's structures at the lone adatom's depth, on the learned potential PET-MAD-S v1.6.0, 3 runs (126 atoms): 423 to 998 s each on 16 vCPUs (AMD EPYC, Intel Xeon).", "search for a cluster's structures at the lone adatom's depth, on the learned potential PET-OMat-S v1.0.0, 3 runs (126 atoms): 397 to 803 s each on 16 vCPUs (AMD EPYC).", "PBEsol points that relax a cluster, with the search for lower states (first steps chosen on PET-MAD-S v1.6.0, corrected to them), in the DFT code (126 atoms): 52 s on one H100.", "rev-vdW-DF2 points that relax a cluster, with the search for lower states (first steps chosen on PET-MAD-S v1.6.0, corrected to them), in the DFT code (126 atoms): 60 s on one H100.", "HSE06+D3(BJ) single point of a cluster on its slab, with the search for lower states, in the DFT code, 2 runs (126 atoms): 317 to 558 s each on one H100.", "r²SCAN+rVV10 single points of a cluster lifted off its slab, with the search for lower states, in the DFT code, 2 runs (6 atoms): 22 to 23 s each on one H100.", "PBEsol points that relax a cluster, with the search for lower states, in the DFT code (126 atoms): 88 s on one H100.", "rev-vdW-DF2 points that relax a cluster, with the search for lower states, in the DFT code (126 atoms): 99 s on one H100."]}